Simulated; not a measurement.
{"material": "P6₃/mmc MoSe₂(0001) on I4/mcm RbN₃(112)", "family": "junctions of semiconductors and insulators", "design": {"substrate": "RbN3", "film": "MoSe2", "fit": 1}, "method": "One abrupt interface between two stoichiometric slabs in vacuum, at 0 K, with the film strained to the substrate. Indices are on the axes of each space group's standard setting. Each crystal was relaxed beforehand in r²SCAN+rVV10 in VASP. The learned potential PET-MAD ranked its faces and endings, and with D3 chose the arrangement, and but for magnetic metals and some other magnets set the film's thinning and inner displacements and each slab's far face, which DFT holds as they are. r²SCAN+rVV10 in our DFT code (PAW, 480 eV, dipole correction) relaxed up to 6 Å on each side of the interface, and the same atoms of each slab alone, for up to three pairs of endings. The values are those of the pair with the highest work of separation less the cost of its two cuts, which is the potential's less what the bare slabs gain in DFT. Band edges are those of the unstrained bulk crystals in HSE06, plus any spin–orbit shift from r²SCAN in VASP, lined up by the atoms' potentials in each slab's middle, and followed to the interface along any field there.", "check_against_measurements": {"summary": "The valence offsets were compared with published measurements on 103 pairs, whatever face was measured, and the conduction offsets on 40, many of them derived from measured gaps. They were 0.91 and 0.93 eV off (root mean square). Half of the valence offsets were within 0.38 eV, but 19 missed by over 1 eV, and the worst by 3.9 eV. Sorted afterwards, those with a face that is said to be made neutral by a partly filled plane, or with a warning of a field, did no better than predicting no change, and those with a gap of over 6 eV were about 1.2 eV off. The work and the dipole are unchecked. About a fifth of the library was added after this comparison: most of its magnets, ordered alloys and semimetals, every crystal of over 24 atoms, and those with Pr, Nd or a noble gas.", "properties": {"valence offset": {"bar": "missed, with a mean error in a change of 0.92 eV, against a bar of 0.35 and 1.76 for predicting no change", "least_change_taken_as_resolved": "0.95 eV"}, "conduction offset": {"bar": "missed, with a mean error in a change of 0.70 eV, against a bar of 0.35 and 1.42 for predicting no change", "least_change_taken_as_resolved": "0.95 eV"}}}, "warnings": ["Nothing tests how far the two crystals would react in time, or whether this interface could be grown. Other faces, endings or oxygen contents can give very different values."], "substrate": {"formula": "RbN3", "space_group": "I4/mcm", "lattice_lengths_A": [6.255, 6.255, 7.357], "face": "(112)", "cells_in_the_ending": 1, "outer_planes_before_relaxing": "N, Rb₂N₄ at 0.8 Å, N at 1.5 Å, N at 2.8 Å", "on_the_relaxed_bare_face": "each element's outermost atom lies at a depth of 0.0 Å for N and 0.5 Å for Rb", "hse06_gap_eV": 5.56, "r2scan_rvv10_gap_without_spin_orbit_coupling_eV": 4.67, "spin_orbit_coupling_included": true, "bare_ionisation_energy_eV": 5.42, "bare_electron_affinity_eV": -0.14}, "film": {"formula": "MoSe2", "space_group": "P6_3/mmc", "lattice_lengths_A": [3.31, 3.31, 13.126], "face": "(0001)", "cells_in_the_ending": 1, "outer_planes_before_relaxing": "Se, Mo at 1.7 Å", "on_the_relaxed_bare_face": "each element's outermost atom lies at a depth of 0.0 Å for Se and 1.7 Å for Mo", "note": "The lattice lengths are the unstrained crystal's, and the bare levels the strained film's.", "hse06_gap_eV": 1.4, "r2scan_rvv10_gap_without_spin_orbit_coupling_eV": 1.0, "spin_orbit_coupling_included": true, "bare_ionisation_energy_eV": 5.33, "bare_electron_affinity_eV": 3.93}, "fit": "11 cells of MoSe₂(0001) on 2 of RbN₃(112), with [5-4-10] along [1-10], in 101.8 Å² and 244 atoms; the film is strained by +2.3% and −4.7% in the plane and +1.0% along its normal", "values": {"valence_offset_eV": 0.42, "conduction_offset_eV": -3.74, "work_of_separation_J_per_m2": 0.26, "shortest_distance_across_A": 3.26, "interface_dipole_eV": 0.33, "alignment": "straddling (type I), with the lower conduction edge in MoSe₂ and the higher valence edge in MoSe₂"}, "standard_errors": {}, "definitions": {"valence_offset_eV": "The film's valence edge less the substrate's.", "conduction_offset_eV": "The film's conduction edge less the substrate's.", "work_of_separation_J_per_m2": "The energy to part the interface into two relaxed slabs, with the film still strained.", "shortest_distance_across_A": "The shortest distance between an atom of the substrate and one of the film.", "interface_dipole_eV": "How far joining raises the film's levels against the substrate's, from where a common vacuum level puts them."}, "search": ["the learned potential PET-MAD, with D3's dispersion, relaxed 32 placings, and has a work of separation of 0.28 J/m² for this one", "RbN₃ ends, before relaxing and in one cell of its face, in N, Rb₂N₄ at 0.8 Å, N at 1.5 Å, N at 2.8 Å", "MoSe₂ ends, before relaxing and in one cell of its face, in Se, Mo at 1.7 Å"], "other_endings": [], "bonding": "shortest distance across 3.26 Å (Se–N, the film's atom first); contacts within 1.17 times their covalent radii and 0.7 Å of both atoms' shortest: Se–Rb 5.9 per nm² at 3.50–3.87 Å", "structure": {"cell_A": [[0.0, 8.846, 0.0], [-11.506, 0.0, 0.0], [0.0, 0.0, 57.6]], "symbols": "N Rb Rb N N N N N N Rb Rb N N N N N N Rb Rb N N N N N N Rb Rb N N N N N N Rb Rb N N N N N N Rb Rb N N N N N N Rb Rb N N N N N N Rb Rb N N N N N N Rb Rb N N N N N N Rb Rb N N N N N N Rb Rb N N N N N N Rb Rb N N N N N N Rb Rb N N N N N N Rb Rb N N N N N Se Mo Se Se Mo Se Se Mo Se Se Mo Se Se Mo Se Se Mo Se Se Mo Se Se Mo Se Se Mo Se Se Mo Se Se Mo Se Se Mo Se Se Mo Se Se Mo Se Se Mo Se Se Mo Se Se Mo Se Se Mo Se Se Mo Se Se Mo Se Se Mo Se Se Mo Se Se Mo Se Se Mo Se Se Mo Se Se Mo Se Se Mo Se Se Mo Se Se Mo Se Se Mo Se Se Mo Se Se Mo Se Se Mo Se Se Mo Se Se Mo Se Se Mo Se Se Mo Se Se Mo Se Se Mo Se Se Mo Se Se Mo Se Se Mo Se Se Mo Se Se Mo Se", "substrate_atoms": 112, "positions_from_the_learned_potential_A": [[-5.63, 6.64, 6.75], [-3.81, 8.81, 7.18], [-3.81, 4.46, 7.18], [-0.89, 6.64, 7.33], [-0.91, 2.22, 7.27], [-0.91, 1.04, 7.28], [-0.91, 3.39, 7.26], [-1.92, 6.64, 7.92], [-3.48, 2.22, 9.19], [-1.46, 4.43, 10.06], [-1.46, 8.84, 10.06], [-4.35, 2.22, 9.99], [-4.33, 6.63, 10.03], [-4.33, 5.46, 10.04], [-4.33, 7.81, 10.03], [-5.2, 2.22, 10.79], [-1.05, 6.63, 12.15], [-4.83, 8.85, 12.91], [-4.83, 4.42, 12.91], [-1.96, 6.63, 12.91], [-1.96, 2.21, 12.91], [-1.96, 1.03, 12.91], [-1.96, 3.39, 12.91], [-2.87, 6.63, 13.66], [-4.45, 2.21, 14.98], [-2.48, 4.42, 15.74], [-2.48, 0.0, 15.74], [-5.36, 2.21, 15.74], [-5.36, 6.63, 15.74], [-5.36, 5.45, 15.74], [-5.36, 7.82, 15.74], [-0.51, 2.21, 16.49], [-2.09, 6.63, 17.81], [-0.13, 0.0, 18.56], [-0.13, 4.42, 18.56], [-3.0, 6.63, 18.56], [-3.0, 2.21, 18.56], [-3.0, 1.03, 18.56], [-3.0, 3.39, 18.56], [-3.91, 6.63, 19.32], [-5.5, 2.21, 20.64], [-3.5, 4.45, 21.43], [-3.52, 8.84, 21.47], [-0.63, 2.21, 21.44], [-0.65, 6.65, 21.4], [-0.64, 5.47, 21.39], [-0.66, 7.82, 21.4], [-1.5, 2.21, 22.23], [-3.07, 6.66, 23.63], [-1.15, 0.02, 24.35], [-1.11, 4.47, 24.25], [-4.11, 6.66, 24.18], [-4.05, 2.26, 24.19], [-4.11, 1.08, 24.21], [-3.98, 3.43, 24.16], [-5.14, 6.66, 24.73], [-11.38, 6.64, 6.75], [-9.56, 8.81, 7.18], [-9.56, 4.46, 7.18], [-6.65, 6.64, 7.33], [-6.66, 2.22, 7.27], [-6.66, 1.04, 7.28], [-6.66, 3.39, 7.26], [-7.67, 6.64, 7.92], [-9.24, 2.22, 9.19], [-7.21, 4.43, 10.06], [-7.21, 8.84, 10.06], [-10.1, 2.22, 9.99], [-10.08, 6.63, 10.03], [-10.08, 5.46, 10.04], [-10.09, 7.81, 10.03], [-10.96, 2.22, 10.79], [-6.8, 6.63, 12.15], [-10.59, 8.85, 12.91], [-10.59, 4.42, 12.91], [-7.71, 6.63, 12.91], [-7.71, 2.21, 12.91], [-7.71, 1.03, 12.91], [-7.71, 3.39, 12.91], [-8.62, 6.63, 13.66], [-10.2, 2.21, 14.98], [-8.23, 4.42, 15.74], [-8.23, 0.0, 15.74], [-11.11, 2.21, 15.74], [-11.11, 6.63, 15.74], [-11.11, 5.45, 15.74], [-11.11, 7.82, 15.74], [-6.27, 2.21, 16.49], [-7.85, 6.63, 17.81], [-5.88, 0.0, 18.56], [-5.88, 4.42, 18.56], [-8.76, 6.63, 18.56], [-8.76, 2.21, 18.56], [-8.76, 1.03, 18.56], [-8.76, 3.39, 18.56], [-9.67, 6.63, 19.32], [-11.26, 2.21, 20.65], [-9.26, 4.43, 21.44], [-9.27, 8.82, 21.44], [-6.38, 2.21, 21.42], [-6.39, 6.62, 21.4], [-6.39, 5.45, 21.41], [-6.4, 7.8, 21.39], [-7.26, 2.21, 22.19], [-8.72, 6.61, 23.53], [-6.93, 0.0, 24.27], [-6.88, 4.38, 24.29], [-9.77, 6.63, 24.06], [-9.8, 2.18, 24.18], [-9.79, 1.0, 24.19], [-9.8, 3.36, 24.19], [-10.82, 6.66, 24.57], [-2.15, 5.85, 50.85], [-0.78, 7.19, 49.18], [-2.15, 5.85, 47.52], [-0.76, 7.17, 44.19], [-2.13, 5.83, 42.52], [-0.76, 7.17, 40.85], [-2.14, 5.83, 37.57], [-0.77, 7.17, 35.89], [-2.14, 5.83, 34.22], [-0.72, 7.14, 30.91], [-2.1, 5.8, 29.26], [-0.74, 7.13, 27.59], [-4.24, 8.26, 50.85], [-2.88, 0.76, 49.18], [-4.24, 8.26, 47.52], [-2.85, 0.73, 44.19], [-4.22, 8.24, 42.52], [-2.85, 0.73, 40.85], [-4.23, 8.24, 37.57], [-2.86, 0.74, 35.89], [-4.23, 8.24, 34.22], [-2.83, 0.7, 30.91], [-4.18, 8.19, 29.24], [-2.82, 0.7, 27.58], [-3.2, 2.63, 50.85], [-1.83, 3.98, 49.18], [-3.2, 2.63, 47.52], [-1.8, 3.95, 44.19], [-3.17, 2.61, 42.52], [-1.8, 3.95, 40.85], [-3.18, 2.62, 37.57], [-1.82, 3.96, 35.89], [-3.18, 2.61, 34.22], [-1.78, 3.91, 30.91], [-3.15, 2.57, 29.25], [-1.79, 3.92, 27.6], [-7.38, 7.46, 50.85], [-6.01, 8.8, 49.18], [-7.38, 7.46, 47.52], [-5.99, 8.78, 44.19], [-7.36, 7.43, 42.52], [-5.99, 8.78, 40.85], [-7.37, 7.44, 37.57], [-6.0, 8.78, 35.89], [-7.37, 7.44, 34.22], [-5.96, 8.74, 30.9], [-7.34, 7.41, 29.24], [-5.95, 8.74, 27.59], [-6.33, 1.83, 50.85], [-4.97, 3.17, 49.18], [-6.34, 1.83, 47.52], [-4.94, 3.15, 44.19], [-6.31, 1.8, 42.52], [-4.94, 3.15, 40.85], [-6.32, 1.81, 37.57], [-4.95, 3.15, 35.89], [-6.32, 1.81, 34.22], [-4.92, 3.12, 30.91], [-6.28, 1.78, 29.24], [-4.91, 3.11, 27.57], [-5.29, 5.05, 50.85], [-3.92, 6.39, 49.18], [-5.29, 5.05, 47.52], [-3.89, 6.36, 44.19], [-5.26, 5.02, 42.52], [-3.89, 6.36, 40.85], [-5.28, 5.03, 37.57], [-3.91, 6.37, 35.89], [-5.28, 5.03, 34.22], [-3.87, 6.33, 30.92], [-5.23, 4.99, 29.24], [-3.85, 6.33, 27.58], [-10.52, 6.66, 50.85], [-9.15, 8.0, 49.18], [-10.52, 6.65, 47.52], [-9.12, 7.97, 44.19], [-10.49, 6.63, 42.52], [-9.12, 7.97, 40.85], [-10.51, 6.64, 37.57], [-9.14, 7.98, 35.89], [-10.51, 6.64, 34.22], [-9.1, 7.95, 30.9], [-10.46, 6.6, 29.24], [-9.1, 7.94, 27.56], [-9.47, 1.03, 50.85], [-8.11, 2.37, 49.18], [-9.47, 1.02, 47.52], [-8.08, 2.34, 44.19], [-9.45, 1.0, 42.52], [-8.08, 2.34, 40.85], [-9.46, 1.01, 37.57], [-8.09, 2.35, 35.89], [-9.46, 1.01, 34.22], [-8.06, 2.31, 30.9], [-9.42, 0.97, 29.23], [-8.05, 2.31, 27.56], [-8.43, 4.24, 50.85], [-7.06, 5.58, 49.18], [-8.43, 4.24, 47.52], [-7.03, 5.56, 44.19], [-8.4, 4.22, 42.52], [-7.03, 5.56, 40.85], [-8.41, 4.22, 37.57], [-7.04, 5.57, 35.89], [-8.41, 4.22, 34.22], [-7.01, 5.53, 30.89], [-8.38, 4.18, 29.23], [-7.0, 5.54, 27.59], [-1.1, 0.22, 50.85], [-11.24, 1.56, 49.18], [-1.11, 0.22, 47.52], [-11.22, 1.54, 44.19], [-1.08, 0.2, 42.52], [-11.22, 1.54, 40.85], [-1.09, 0.2, 37.57], [-11.23, 1.55, 35.89], [-1.09, 0.2, 34.22], [-11.18, 1.51, 30.9], [-1.05, 0.17, 29.25], [-11.19, 1.51, 27.57], [-0.06, 3.44, 50.85], [-10.2, 4.78, 49.18], [-0.06, 3.44, 47.52], [-10.17, 4.75, 44.19], [-0.03, 3.41, 42.52], [-10.17, 4.76, 40.85], [-0.05, 3.42, 37.57], [-10.18, 4.76, 35.89], [-0.05, 3.42, 34.22], [-10.14, 4.73, 30.91], [-11.51, 3.38, 29.25], [-10.15, 4.73, 27.57]], "relaxed_positions_A": [[-5.63, 6.64, 6.75], [-3.81, 8.81, 7.18], [-3.81, 4.46, 7.18], [-0.89, 6.64, 7.33], [-0.91, 2.22, 7.27], [-0.91, 1.04, 7.28], [-0.91, 3.39, 7.26], [-1.92, 6.64, 7.92], [-3.48, 2.22, 9.19], [-1.46, 4.43, 10.06], [-1.46, 8.84, 10.06], [-4.35, 2.22, 9.99], [-4.33, 6.63, 10.03], [-4.33, 5.46, 10.04], [-4.33, 7.81, 10.03], [-5.2, 2.22, 10.79], [-1.05, 6.63, 12.15], [-4.83, 8.85, 12.91], [-4.83, 4.42, 12.91], [-1.96, 6.63, 12.91], [-1.96, 2.21, 12.91], [-1.96, 1.03, 12.91], [-1.96, 3.39, 12.91], [-2.87, 6.63, 13.66], [-4.45, 2.21, 14.98], [-2.48, 4.42, 15.74], [-2.48, 0.0, 15.74], [-5.36, 2.21, 15.74], [-5.36, 6.63, 15.74], [-5.36, 5.45, 15.74], [-5.36, 7.82, 15.74], [-0.51, 2.21, 16.49], [-2.09, 6.63, 17.81], [-0.13, 0.0, 18.56], [-0.13, 4.42, 18.56], [-3.0, 6.63, 18.56], [-3.0, 2.21, 18.56], [-3.0, 1.03, 18.56], [-3.0, 3.39, 18.56], [-3.91, 6.63, 19.32], [-5.48, 2.21, 20.65], [-3.51, 4.45, 21.42], [-3.53, 8.84, 21.44], [-0.62, 2.21, 21.43], [-0.65, 6.65, 21.4], [-0.64, 5.48, 21.38], [-0.65, 7.83, 21.42], [-1.51, 2.2, 22.22], [-3.05, 6.66, 23.59], [-1.16, 0.02, 24.29], [-1.11, 4.47, 24.19], [-4.12, 6.64, 24.09], [-4.05, 2.25, 24.2], [-4.13, 1.07, 24.21], [-3.98, 3.43, 24.19], [-5.18, 6.62, 24.58], [-11.38, 6.64, 6.75], [-9.56, 8.81, 7.18], [-9.56, 4.46, 7.18], [-6.65, 6.64, 7.33], [-6.66, 2.22, 7.27], [-6.66, 1.04, 7.28], [-6.66, 3.39, 7.26], [-7.67, 6.64, 7.92], [-9.24, 2.22, 9.19], [-7.21, 4.43, 10.06], [-7.21, 8.84, 10.06], [-10.1, 2.22, 9.99], [-10.08, 6.63, 10.03], [-10.08, 5.46, 10.04], [-10.09, 7.81, 10.03], [-10.96, 2.22, 10.79], [-6.8, 6.63, 12.15], [-10.59, 8.85, 12.91], [-10.59, 4.42, 12.91], [-7.71, 6.63, 12.91], [-7.71, 2.21, 12.91], [-7.71, 1.03, 12.91], [-7.71, 3.39, 12.91], [-8.62, 6.63, 13.66], [-10.2, 2.21, 14.98], [-8.23, 4.42, 15.74], [-8.23, 0.0, 15.74], [-11.11, 2.21, 15.74], [-11.11, 6.63, 15.74], [-11.11, 5.45, 15.74], [-11.11, 7.82, 15.74], [-6.27, 2.21, 16.49], [-7.85, 6.63, 17.81], [-5.88, 0.0, 18.56], [-5.88, 4.42, 18.56], [-8.76, 6.63, 18.56], [-8.76, 2.21, 18.56], [-8.76, 1.03, 18.56], [-8.76, 3.39, 18.56], [-9.67, 6.63, 19.32], [-11.25, 2.21, 20.65], [-9.27, 4.43, 21.42], [-9.28, 8.82, 21.42], [-6.38, 2.2, 21.41], [-6.4, 6.62, 21.39], [-6.39, 5.44, 21.4], [-6.4, 7.8, 21.39], [-7.28, 2.2, 22.16], [-8.76, 6.6, 23.52], [-6.94, -0.01, 24.21], [-6.89, 4.36, 24.22], [-9.8, 6.63, 24.09], [-9.81, 2.19, 24.21], [-9.8, 1.01, 24.22], [-9.81, 3.37, 24.22], [-10.82, 6.66, 24.65], [-2.11, 5.82, 50.84], [-0.75, 7.17, 49.17], [-2.12, 5.82, 47.51], [-0.72, 7.14, 44.18], [-2.09, 5.8, 42.51], [-0.72, 7.14, 40.84], [-2.1, 5.8, 37.55], [-0.73, 7.15, 35.88], [-2.1, 5.8, 34.21], [-0.72, 7.14, 30.89], [-2.1, 5.8, 29.24], [-0.74, 7.14, 27.57], [-4.21, 8.24, 50.84], [-2.84, 0.73, 49.17], [-4.21, 8.23, 47.51], [-2.81, 0.71, 44.18], [-4.18, 8.21, 42.51], [-2.81, 0.71, 40.84], [-4.19, 8.22, 37.55], [-2.83, 0.71, 35.88], [-4.2, 8.22, 34.21], [-2.82, 0.71, 30.9], [-4.18, 8.2, 29.23], [-2.83, 0.71, 27.56], [-3.16, 2.61, 50.84], [-1.8, 3.95, 49.17], [-3.16, 2.61, 47.51], [-1.77, 3.92, 44.18], [-3.14, 2.58, 42.51], [-1.77, 3.92, 40.84], [-3.15, 2.59, 37.55], [-1.78, 3.93, 35.88], [-3.15, 2.59, 34.21], [-1.78, 3.92, 30.89], [-3.15, 2.58, 29.23], [-1.79, 3.92, 27.58], [-7.34, 7.43, 50.84], [-5.98, 8.77, 49.17], [-7.35, 7.43, 47.51], [-5.95, 8.75, 44.18], [-7.32, 7.41, 42.51], [-5.95, 8.75, 40.84], [-7.33, 7.41, 37.55], [-5.96, 8.76, 35.88], [-7.33, 7.41, 34.21], [-5.96, 8.75, 30.89], [-7.33, 7.41, 29.22], [-5.95, 8.75, 27.57], [-6.3, 1.8, 50.84], [-4.93, 3.14, 49.17], [-6.3, 1.8, 47.51], [-4.9, 3.12, 44.18], [-6.28, 1.78, 42.51], [-4.91, 3.12, 40.84], [-6.29, 1.78, 37.55], [-4.92, 3.13, 35.88], [-6.29, 1.78, 34.21], [-4.92, 3.12, 30.89], [-6.28, 1.78, 29.22], [-4.92, 3.12, 27.55], [-5.25, 5.02, 50.84], [-3.89, 6.36, 49.17], [-5.25, 5.02, 47.51], [-3.86, 6.34, 44.18], [-5.23, 4.99, 42.51], [-3.86, 6.34, 40.84], [-5.24, 5.0, 37.55], [-3.87, 6.34, 35.88], [-5.24, 5.0, 34.21], [-3.87, 6.33, 30.9], [-5.23, 4.99, 29.22], [-3.86, 6.34, 27.55], [-10.48, 6.63, 50.84], [-9.12, 7.97, 49.17], [-10.48, 6.63, 47.51], [-9.09, 7.94, 44.18], [-10.46, 6.6, 42.51], [-9.09, 7.94, 40.84], [-10.47, 6.61, 37.55], [-9.1, 7.95, 35.88], [-10.47, 6.61, 34.21], [-9.1, 7.95, 30.88], [-10.46, 6.6, 29.21], [-9.1, 7.94, 27.53], [-9.44, 1.0, 50.84], [-8.07, 2.34, 49.17], [-9.44, 1.0, 47.51], [-8.04, 2.31, 44.18], [-9.41, 0.97, 42.51], [-8.04, 2.32, 40.84], [-9.42, 0.98, 37.55], [-8.06, 2.32, 35.88], [-9.43, 0.98, 34.21], [-8.06, 2.31, 30.88], [-9.42, 0.97, 29.2], [-8.05, 2.31, 27.54], [-8.39, 4.22, 50.84], [-7.02, 5.56, 49.17], [-8.39, 4.21, 47.51], [-7.0, 5.53, 44.18], [-8.37, 4.19, 42.51], [-7.0, 5.53, 40.84], [-8.38, 4.2, 37.55], [-7.01, 5.54, 35.88], [-8.38, 4.2, 34.21], [-7.01, 5.53, 30.88], [-8.38, 4.19, 29.21], [-7.01, 5.54, 27.56], [-1.07, 0.19, 50.84], [-11.21, 1.54, 49.17], [-1.07, 0.19, 47.51], [-11.18, 1.51, 44.18], [-1.05, 0.17, 42.51], [-11.18, 1.51, 40.84], [-1.06, 0.18, 37.55], [-11.19, 1.52, 35.88], [-1.06, 0.18, 34.21], [-11.18, 1.51, 30.88], [-1.05, 0.17, 29.23], [-11.2, 1.52, 27.54], [-0.02, 3.41, 50.84], [-10.16, 4.75, 49.17], [-0.02, 3.41, 47.51], [-10.13, 4.73, 44.18], [0.0, 3.39, 42.51], [-10.14, 4.73, 40.84], [-0.01, 3.39, 37.55], [-10.15, 4.73, 35.88], [-0.01, 3.39, 34.21], [-10.14, 4.73, 30.89], [-11.51, 3.39, 29.22], [-10.15, 4.73, 27.54]], "largest_force_eV_per_A": 0.078}, "run_times": ["structure search with the learned potential PET-MAD and D3 (244 atoms): 713 s on 16 vCPUs (AMD EPYC).", "r²SCAN+rVV10 potentials and edges of a bulk crystal in our DFT code, 2 runs (6 to 8 atoms): 5 to 7 s each on 16 vCPUs (AMD EPYC).", "HSE06 band edges of a bulk crystal in our DFT code, 2 runs (6 to 8 atoms): 7 to 9 s each on 16 vCPUs (AMD EPYC).", "r²SCAN+rVV10 relaxation of a slab in our DFT code, 3 runs (112 to 244 atoms): 61 to 780 s each on 16 vCPUs (AMD EPYC, Intel Xeon).", "r²SCAN+rVV10 single point of a slab in our DFT code, 3 runs (112 to 244 atoms): 76 to 1,040 s each on 16 vCPUs (AMD EPYC, Intel Xeon)."]}